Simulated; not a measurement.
{"material": "amorphous Ge₃₆Ga₁₃Te₄₀.₈Se₁₀.₂", "family": "chalcogenide glasses", "design": {"Ge": 36, "As": 0, "Sb": 0, "Si": 0, "Ga": 13, "chalcogens": {"Te": 80, "Se": 20}}, "nominal_atomic_percent": {"Ge": 36, "Ga": 13, "Te": 40.8, "Se": 10.2}, "method": "One small cell of this glass, which a learned potential quenched from the melt. r²SCAN-D3 in the DFT code relaxed the atoms without spin, in a cell whose volume the potential had set, and HSE06 was run on the result. A gap lies between a cell's highest filled and lowest empty levels at Γ. The gap without tail states leaves about four orbitals per hundred atoms out of each band. The formation energy is from the elements' crystals, with no correction. The quench is many orders of magnitude faster than any real melt's, and the glass has no hydrogen or pores, so a deposited film may be denser or lighter. This composition may crystallise or unmix when it is really melted. In tests r²SCAN-D3 lowered the potential's resting cells by 20 to 75 meV/atom, so the potential's structures are approximate.", "check_against_measurements": "None of these values has been checked against measurements.", "atoms_in_the_cell": {"Ga": 10, "Ge": 28, "Se": 8, "Te": 32}, "shows_crystalline_order": false, "formation_energy_ev_per_atom": -0.075, "r2scan_gap_ev": 0.365, "r2scan_gap_without_tail_states_ev": 1.066, "hse06_gap_ev": 0.5, "hse06_gap_without_tail_states_ev": 1.385, "relaxation": {"converged": true, "steps": 8, "energy_change_ev": -2.05, "largest_force_left_ev_per_angstrom": 0.053}, "structure_from_the_learned_potential": {"cubic_cell_side_angstrom": 13.366, "positions_angstrom": {"Ga": [[10.532, 2.449, 0.735], [7.56, 6.667, 5.821], [8.897, 0.761, 3.934], [9.333, 4.262, 7.27], [8.71, 10.468, 5.298], [13.194, 5.193, 0.15], [9.36, 8.34, 7.688], [8.166, 7.94, 2.29], [1.814, 1.13, 4.7], [3.272, 4.72, 12.226]], "Ge": [[4.294, 8.629, 4.469], [1.055, 9.715, 5.451], [1.992, 9.615, 10.811], [2.639, 12.367, 3.698], [1.225, 10.819, 2.252], [7.915, 12.258, 0.727], [4.289, 2.33, 2.063], [11.54, 6.326, 9.278], [1.375, 2.239, 0.867], [13.278, 10.793, 11.754], [6.313, 5.07, 10.745], [1.307, 0.536, 10.544], [8.814, 4.833, 11.192], [10.077, 4.621, 1.836], [6.982, 1.11, 10.599], [1.287, 6.108, 6.184], [5.312, 2.799, 9.793], [1.923, 1.705, 8.354], [10.465, 0.139, 10.999], [2.065, 5.817, 10.334], [9.432, 11.473, 12.226], [2.942, 7.815, 9.063], [8.686, 4.291, 3.844], [5.985, 2.19, 5.74], [3.767, 12.152, 12.685], [5.969, 8.482, 12.38], [6.29, 12.558, 12.097], [0.884, 4.718, 3.641]], "Se": [[7.164, 8.904, 6.647], [0.6, 0.69, 6.707], [6.805, 6.367, 3.567], [9.541, 7.621, 9.937], [2.068, 4.876, 1.072], [10.401, 3.915, 9.417], [9.999, 6.449, 6.215], [7.52, 12.479, 4.914]], "Te": [[3.651, 2.121, 11.836], [10.24, 2.543, 5.446], [6.628, 9.917, 1.548], [12.494, 12.267, 9.692], [3.435, 10.947, 5.833], [3.123, 11.899, 9.967], [9.157, 6.507, 0.257], [12.602, 2.809, 12.486], [13.276, 6.888, 11.523], [13.236, 2.176, 3.196], [0.854, 12.606, 0.118], [4.517, 1.008, 7.865], [11.205, 9.717, 12.927], [4.707, 13.019, 2.258], [3.431, 9.408, 13.044], [10.049, 9.244, 3.438], [3.577, 3.105, 4.679], [10.449, 0.069, 1.893], [10.518, 10.585, 7.179], [6.724, 4.515, 7.231], [7.128, 2.44, 2.781], [1.808, 8.105, 3.458], [1.075, 4.282, 8.387], [12.153, 6.113, 2.414], [0.225, 8.284, 7.518], [8.807, 0.335, 8.939], [7.361, 10.523, 10.753], [5.524, 5.58, 13.221], [3.85, 6.8, 6.536], [8.305, 2.493, 12.516], [12.792, 11.341, 4.17], [5.593, 7.414, 9.73]]}}, "structure_relaxed_by_dft": {"cubic_cell_side_angstrom": 13.366, "positions_angstrom": {"Ga": [[10.414, 2.406, 0.758], [7.561, 6.741, 5.618], [8.651, 0.738, 4.067], [9.274, 4.168, 7.095], [8.838, 10.49, 5.371], [13.103, 5.242, 0.114], [9.378, 8.336, 7.695], [8.36, 8.065, 2.29], [1.824, 0.906, 4.66], [3.19, 4.697, 12.163]], "Ge": [[4.156, 8.408, 4.507], [0.901, 9.609, 5.299], [2.082, 9.661, 10.99], [2.552, 12.199, 3.517], [0.918, 10.778, 2.136], [8.26, 11.973, 0.497], [4.383, 2.392, 2.025], [11.501, 6.151, 9.111], [1.384, 2.323, 0.985], [0.055, 10.928, 11.883], [6.309, 5.078, 10.617], [1.407, 0.56, 10.707], [8.809, 5.018, 11.023], [9.906, 4.605, 1.897], [7.276, 1.107, 10.748], [1.05, 5.872, 6.213], [5.452, 2.701, 10.174], [1.936, 1.701, 8.464], [10.572, 0.142, 10.996], [2.062, 5.878, 10.243], [9.639, 11.303, 11.95], [3.006, 7.891, 8.887], [8.443, 4.433, 3.902], [5.969, 2.311, 5.719], [3.887, 12.381, 12.913], [6.068, 8.549, 12.366], [6.412, 12.653, 12.271], [0.922, 4.919, 3.676]], "Se": [[7.211, 8.904, 6.622], [0.761, 0.582, 6.788], [6.789, 6.471, 3.362], [9.582, 7.529, 9.927], [2.012, 5.003, 0.901], [10.289, 3.872, 9.333], [9.964, 6.397, 6.091], [7.404, 12.386, 5.073]], "Te": [[3.723, 2.053, 12.029], [10.26, 2.342, 5.445], [6.823, 10.096, 1.665], [12.644, 12.26, 9.766], [3.267, 10.787, 5.746], [3.146, 11.939, 10.041], [9.221, 6.568, 0.244], [12.627, 2.762, 12.642], [13.137, 6.796, 11.348], [13.313, 2.206, 3.279], [0.896, 12.822, 0.256], [4.542, 1.477, 8.023], [11.422, 9.7, 12.955], [4.714, 13.022, 2.194], [3.633, 9.631, 13.195], [10.233, 9.266, 3.561], [3.57, 2.934, 4.659], [10.204, 13.344, 1.957], [10.527, 10.609, 7.375], [6.682, 4.681, 7.116], [7.073, 2.431, 2.688], [1.685, 7.999, 3.34], [0.924, 4.264, 8.447], [12.066, 6.035, 2.434], [13.278, 8.105, 7.233], [8.887, 0.304, 8.904], [7.233, 10.615, 10.773], [5.495, 5.433, 13.102], [3.621, 6.495, 6.421], [8.334, 2.723, 12.507], [12.802, 11.535, 4.336], [5.626, 7.479, 9.721]]}}, "run_times": ["a learned potential's quench at 0.5 K/ps in LAMMPS, 4 melts to a run, 4 runs (399 to 400 atoms): 5,098 to 5,208 s each on 4 vCPUs (AMD EPYC).", "a learned potential's quench of 6 small cells in LAMMPS (78 atoms): 213 s on 4 vCPUs (AMD EPYC).", "r²SCAN-D3 relaxation, 6 runs (78 to 79 atoms): 127 to 417 s each on 16 vCPUs (AMD EPYC, Intel Xeon).", "r²SCAN-D3 single point, 6 runs (78 to 79 atoms): 8 to 15 s each on 16 vCPUs (AMD EPYC, Intel Xeon).", "HSE06 single point, 6 runs (78 to 79 atoms): 26 to 72 s each on 16 vCPUs (AMD EPYC, Intel Xeon)."]}